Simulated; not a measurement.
{"formula": "Ba2Mg(OH)6", "space_group": "P2_1/c", "property": "orbital make-up of the electronic states", "method": {"name": "r²SCAN, with Löwdin's projections of the states", "program": "our DFT code", "known_error": "In our tests on 61 crystals, our DFT code and VASP agreed within 0.05 eV on a centre and 1 point on a share nine times in ten, but another choice of orbitals often changes a share by 10 to 60% of itself, and typically moves a centre by 0.1 eV, or by 0.3 for an early metal's d and 0.7 for a metal's p."}, "notes": ["Our DFT code projects the states on free atoms' orbitals, made orthogonal by Löwdin's method, and our own script averages over energy, so counts and shares are approximate.", "A shell's centre is the mean energy of the middle 80% of its filled states, over all its element's atoms, and its marks are the means around their 10% and 90% points. Its count includes its share of the bonds, so a formally empty shell has one too.", "What a shell has below the lowest energy that is counted, as in the 2s bands of N, O and F, is left out, so its count can be short.", "Energies are from the valence-band top, and states are counted down to −12 eV, or −17 for Ba 5p. A shell may have gaps between its marks, so its centre is a mean and needn't be a level. Weight in a distant band can pull a mark far out, and the centre too.", "The shares of the highest filled and the lowest empty state are means over any states that are degenerate with them. Those within 0.3 eV can differ, since a flatter band nearby can outweigh that state.", "The empty d shell of Ba is projected on for the shares, and not for the counts.", "The d shell of Ba is wide enough to take in part of the neighbours' states, so its weight in the filled states can be too high.", "These states are calculated without spin–orbit coupling, which would split Ba 5p.", "The remaining notes are on the crystal's structure and ground state.", "The gap in r²SCAN is typically 20 to 30% too narrow, by our tests."], "caution": "Some of these results are doubtful; see the notes after them.", "values": {"filled_shells": {"Ba 5p": {"electrons_per_atom": 5.9, "centre_eV": -9.99, "lower_mark_eV": -10.2, "upper_mark_eV": -8.9}, "O 2p": {"electrons_per_atom": 5.3, "centre_eV": -1.8, "lower_mark_eV": -4.9, "upper_mark_eV": -0.3}, "H 1s": {"electrons_per_atom": 0.3, "centre_eV": -4.7, "lower_mark_eV": -5.8, "upper_mark_eV": -3.7}}, "shares_within_0.3_eV_of_the_valence_band_top_percent": {"O 2p": 95, "Ba 5d": 2, "the rest": 3}, "shares_within_0.3_eV_of_the_conduction_band_bottom_percent": {"H 1s": 17, "O 2p": 7, "Ba 5d": 4, "the rest": 72}, "shares_of_the_highest_filled_state_percent": {"O 2p": 97, "the rest": 3}, "shares_of_the_lowest_empty_state_percent": {"H 1s": 16, "O 2p": 5, "Ba 5d": 2, "the rest": 77}}, "structure": {"cell": {"a": 6.299, "b": 6.078, "c": 10.128, "beta": 126.24}, "sites": [["Ba", "4e", 0.2685, 0.0421, 0.7579], ["Mg", "2a", 0, 0, 0], ["O", "4e", 0.1766, -0.002, 0.2553], ["O", "4e", 0.2383, 0.739, 0.0376], ["O", "4e", 0.3086, 0.217, 0.0435], ["H", "4e", 0.2624, 0.167, 0.4654], ["H", "4e", 0.2598, 0.6764, 0.9587], ["H", "4e", 0.3554, 0.556, 0.8201]], "relaxed_in": "r²SCAN", "starting_structure": "a guess, made by putting other elements into another crystal's structure, and relaxing or resizing it with learned potentials"}, "ground_state": {"method": "r²SCAN", "program": "our DFT code", "energy_above_hull_meV_per_atom": 0, "magnetic_order": "none"}, "notes_on_the_results": {"notes": ["The highest energy at which Ba 5p holds most of the states is −9.71 eV, and the next band begins 4.00 eV above that.", "The rest of the states lies in shells that aren't named, such as most elements' outer s, or in no orbital, as between the atoms. At the conduction-band bottom it is so large that the named shells are a poor description. Most metals' empty p shells aren't projected on, so their neighbours' counts and shares take in part of that weight."]}, "run_times": {"this_property": ["Our DFT code, r²SCAN single point with density of states, 2 runs (30 atoms, 48 k-points, 567-point k-mesh for the density of states): 72 to 80 s each on 16 vCPUs (Intel Xeon).", "Of these, the runs added for the analysis of the shells (methods run: r²SCAN) used 19 vCPU-minutes.", "Of these, the runs added for the analysis of the band edges (methods run: r²SCAN) used 21 vCPU-minutes.", "A calculation may also rest on runs that weren't added for it."]}}